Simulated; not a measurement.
{"title": "Ordered monolayers of R–OH (R = 1H,1H,2H,2H-perfluorodecyl) on bare β-Ga₂O₃(010)", "method": "Plane-wave PAW DFT in VASP 6.6.1, at 0 K with no vibrations. rev-vdW-DF2 relaxed the structures, and r²SCAN+rVV10, optB88-vdW and BEEF-vdW are single points on those. The three vdW-DFs use VASP's recommended PAW datasets at 500 eV, and r²SCAN+rVV10 harder ones at 600 eV. The single points have real-space projectors, a dipole correction and on a metal a finer mesh of k-points than the relaxations. Smearing is Gaussian, of 0.15 eV on a metal and otherwise 0.03, and energies are extrapolated to none. At each density, rigid molecules with extended chains were packed from random starts, the learned potential PET-MAD-S with D3 relaxed and varied the best of those, and DFT relaxed the lowest few. The free molecule is the lowest of up to four conformers, with its chain extended. A second search on the potential began from the lowest arrangements of the heads and their protons that it had found with ethyl tails.", "known_errors": "This kind of calculation missed our marks against measured monolayers, each of which was compared at its measured density, or else at the one with the lowest energy per molecule. For 33 layers the change of work function was off by 0.5 to 0.6 eV (69 to 87%, by the functional), mostly too negative, which is about as poor as guessing one value. Only 8 of those were measured from a clean face, and there rev-vdW-DF2 was off by 0.4 eV (56%). The tilts of 22 were off by 23° (109%), mostly too large. The thicknesses of 13 were off by 18%, and the densities of 18 by 19%, both mostly too small. The energies are unchecked. A second, harder search of 55 random layers found a packing over 0.1 eV lower for 3 of them, by up to 0.3 eV (16%). It moved their changes of work function, which depend strongly on the packing, by about 0.14 eV (12%) on average, and by up to 1.6 eV. Finer k-points moved 16 layers' energies by at most 0.02 eV (0.3% on average). The layer is a perfect crystal with at most three molecules in its cell, on a flat face. So small a cell can space the heads unevenly, which overstates a layer's crowding. A real layer has disordered chains, domains and pinholes, and may rebuild the face, as thiolates do on Cu, Ag and Au by binding adatoms. The search started from the stated form of the head, with acidic protons free to move, so another form may be lower. No barrier to forming the layer, or to its falling apart, was calculated. The energies leave out the entropy that a gas loses on binding, and any solvent, so they don't by themselves say which density forms. ", "face": {"name": "bare β-Ga₂O₃(010)", "made": "The slab was cut from the bulk crystal, with 6 planes, of which the lowest 2 are held. Its back is bare and relaxed. It keeps the lattice constants of r²SCAN+rVV10, and was relaxed again in each layer's own cell.", "known_error": "The values are for the face as it was prepared, unless a doubt says otherwise. "}, "molecule": {"formula": "C₁₀H₅F₁₇O", "smiles": "OCCC(F)(F)C(F)(F)C(F)(F)C(F)(F)C(F)(F)C(F)(F)C(F)(F)C(F)(F)F", "R": "1H,1H,2H,2H-perfluorodecyl"}, "equation": "R–OH → RO* + H*", "notation": "* marks what is on the face, and a negative energy is downhill from the clean face and the gas. The H* is on one of the face's anions. A tilt is from the face's normal, and the thickness runs from the clean face's highest atom to each molecule's highest, both other than H, and is averaged over the cell's molecules. The change of work function is that of the vacuum level over the face, against that under the slab. It leaves out band bending.", "layers": [{"molecules_per_nm²": 2.91, "area_per_molecule_Å²": 34.4, "molecules_in_the_cell": 2, "k_points": "2×3", "energy_per_area_in_rev-vdW-DF2_eV_per_nm²": -7.7, "tilt_of_each_tail_degrees": [38, 46], "thickness_Å": 11.8, "gauche_bonds_within_the_cell's_tails": 0, "each_molecule's_bonds_to_the_face_Å": ["O–Ga 1.93, O–Ga 2.01", "O–Ga 1.88"], "packings_relaxed_with_the_potential": 397, "DFT's_other_packings_above_it_eV_per_molecule": [0.02, 0.08, 0.08]}, {"molecules_per_nm²": 1.46, "area_per_molecule_Å²": 68.7, "molecules_in_the_cell": 1, "k_points": "2×3", "energy_per_area_in_rev-vdW-DF2_eV_per_nm²": -4.5, "tilt_of_each_tail_degrees": [76], "thickness_Å": 6.2, "gauche_bonds_within_the_cell's_tails": 0, "each_molecule's_bonds_to_the_face_Å": ["O–Ga 1.84"], "packings_relaxed_with_the_potential": 222, "DFT's_other_packings_above_it_eV_per_molecule": [0.0, 0.22], "notes_on_the_results": {"doubts": ["One of the face's O has moved by 2.1 Å under the layer, and the values include that change of the face."]}}], "between_the_densities": {"molecules_per_nm²_with_the_lowest_energy_per_molecule": {"rev-vdW-DF2": 1.46, "r²SCAN+rVV10": 1.46, "optB88-vdW": 1.46, "BEEF-vdW": 1.46}, "one_density_is_within_0.05_eV_of_the_lowest_in_every_method": true, "energy_of_each_added_molecule_eV": {"from 1.46 to 2.91 per nm²": {"BEEF-vdW": -2.0}}, "note": "An added molecule's energy is a small difference between two layers, which magnifies their errors several times."}, "structure_of_one_layer": {"molecules_per_nm²": 2.91, "cell_Å": [[2.884, 11.854, 0.0], [-5.797, 0.0, 0.0], [0.0, 0.0, 42.0]], "atoms_Å": ["Ga -2.88 7.38 1.37 held", "Ga -0.05 4.48 1.37 held", "Ga 1.46 10.06 1.40 held", "Ga -4.38 1.80 1.40 held", "O -1.26 7.88 1.00 held", "O -1.66 3.98 1.00 held", "O 1.37 8.22 1.04 held", "O -4.30 3.64 1.04 held", "O -4.34 0.07 1.01 held", "O 1.42 11.79 1.01 held", "Ga -1.46 0.98 2.49 held", "Ga -1.47 10.88 2.49 held", "Ga -2.79 4.06 2.47 held", "Ga -0.13 7.80 2.47 held", "O 0.07 2.01 2.72 held", "O -2.99 9.85 2.72 held", "O -2.98 2.07 2.68 held", "O 0.05 9.79 2.68 held", "O 0.10 5.85 2.57 held", "O -3.03 6.01 2.57 held", "Ga -2.94 6.93 4.20", "Ga -0.00 4.92 4.22", "Ga 1.57 9.98 4.30", "Ga -4.49 1.90 4.29", "O -1.32 7.79 4.07", "O -1.62 4.06 4.10", "O 1.31 7.99 4.13", "O -4.24 3.87 4.17", "O -4.32 -0.01 4.15", "O -1.49 0.04 4.16", "Ga -1.49 1.00 5.74", "Ga -1.41 10.86 5.71", "Ga -2.80 4.00 5.63", "Ga -0.12 7.87 5.55", "O 0.10 1.93 5.83", "O -3.01 9.95 5.80", "O -3.04 2.07 5.73", "O 0.11 9.78 5.67", "O 0.07 5.95 5.74", "O -2.99 5.91 5.72", "Ga -2.89 6.88 7.28", "Ga 0.02 5.00 7.35", "Ga 1.82 9.95 7.51", "Ga -4.56 1.91 7.41", "O -1.34 7.84 7.12", "O -1.56 4.08 7.16", "O 1.45 8.01 7.18", "O -4.28 3.90 7.32", "O -1.38 11.85 7.32", "O -1.53 -0.03 7.32", "Ga -1.81 0.95 8.87", "Ga -1.23 10.76 8.84", "Ga -2.66 3.99 8.68", "Ga -0.02 7.80 8.43", "O -0.13 1.76 8.98", "O -2.84 9.99 9.01", "O -3.16 2.17 8.71", "O 0.20 9.56 8.78", "O 0.17 6.06 8.90", "O -3.08 5.90 8.89", "O -0.02 11.78 10.09", "C 0.62 10.99 11.14", "C -0.45 10.23 11.92", "C 0.21 9.27 12.89", "F 1.09 9.95 13.69", "F 0.94 8.30 12.22", "C -0.82 8.52 13.79", "F -1.68 7.83 12.96", "F -1.55 9.45 14.48", "C -0.22 7.50 14.82", "F 0.18 6.38 14.13", "F 0.87 8.06 15.42", "C -1.21 7.06 15.95", "F -1.37 8.11 16.81", "F -2.42 6.76 15.38", "C -0.72 5.80 16.76", "F -1.07 4.69 16.06", "F 0.64 5.85 16.88", "C -1.34 5.71 18.19", "F -0.72 6.61 19.01", "F -2.67 6.02 18.12", "C -1.21 4.28 18.83", "F 0.03 3.77 18.56", "F -2.15 3.46 18.27", "C -1.42 4.23 20.38", "F -1.49 2.94 20.77", "F -0.38 4.82 21.02", "F -2.57 4.86 20.72", "H 1.35 10.31 10.69", "H 1.13 11.70 11.80", "H -1.09 9.63 11.24", "H -1.10 10.92 12.47", "O 4.40 3.82 10.06", "C 4.39 4.67 11.20", "C 3.17 4.43 12.11", "C 3.29 3.15 12.91", "F 4.36 3.26 13.78", "F 3.55 2.06 12.10", "C 2.03 2.80 13.75", "F 1.06 2.37 12.88", "F 1.58 3.95 14.35", "C 2.24 1.73 14.87", "F 2.92 0.67 14.34", "F 2.98 2.29 15.86", "C 0.91 1.19 15.52", "F 0.12 2.25 15.82", "F 0.27 0.41 14.59", "C 1.12 0.35 16.83", "F 2.06 -0.61 16.60", "F 1.56 1.19 17.81", "C -0.19 -0.35 17.35", "F -1.18 0.58 17.41", "F -0.55 -1.32 16.45", "C -0.08 -1.03 18.76", "F 0.24 -0.08 19.69", "F 0.91 -1.97 18.72", "C -1.38 -1.73 19.25", "F -1.12 -2.32 20.44", "F -2.37 -0.83 19.43", "F -1.79 -2.69 18.39", "H 5.31 4.50 11.77", "H 4.38 5.73 10.89", "H 2.24 4.39 11.50", "H 3.06 5.26 12.82", "H -0.29 2.60 9.51", "H -4.10 5.97 9.08"]}, "run_times": ["rev-vdW-DF2 relaxation of a molecule in VASP, with the learned potential PET-MAD-S choosing the steps, 2 runs (33 atoms): 599 to 876 s each on 32 vCPUs (AMD EPYC).", "single points of a molecule in VASP, in rev-vdW-DF2, optB88-vdW, BEEF-vdW (33 atoms): 692 s on 32 vCPUs (AMD EPYC).", "single points of a molecule in VASP, in r²SCAN+rVV10 (33 atoms): 335 s on 32 vCPUs (AMD EPYC).", "search over packings with the learned potential PET-MAD-S and D3, 6 runs (78 to 126 atoms): 497 to 888 s each on 32 vCPUs (AMD EPYC, Intel Xeon).", "rev-vdW-DF2 relaxation in VASP, with the learned potential PET-MAD-S choosing the steps, 10 runs (60 to 126 atoms): 527 to 2,316 s each on 32 vCPUs (AMD EPYC).", "single points in VASP, in rev-vdW-DF2, optB88-vdW, BEEF-vdW, 3 runs (60 to 126 atoms): 964 to 1,406 s each on 32 vCPUs (AMD EPYC, Intel Xeon).", "single points in VASP, in r²SCAN+rVV10, 3 runs (60 to 126 atoms): 3,714 to 5,453 s each on 32 vCPUs (Intel Xeon).", "single points in VASP, in rev-vdW-DF2, with spin, 2 runs (93 to 126 atoms): 870 to 1,419 s each on 32 vCPUs (AMD EPYC, Intel Xeon).", "search over packings with the learned potential PET-MAD-S and D3, 7 runs (69 to 93 atoms): 211 to 524 s each on 16 vCPUs (AMD EPYC, Intel Xeon)."]}